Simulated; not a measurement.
{"material": "P2₁/c Ag₂SiS₃(001) on F-43m BP(100)", "family": "junctions of semiconductors and insulators", "design": {"substrate": "BP", "film": "Ag2SiS3", "fit": 1}, "method": "One abrupt interface between two stoichiometric slabs in vacuum, at 0 K, with the film strained to the substrate. Indices are on the axes of each space group's standard setting. Each crystal was relaxed beforehand in r²SCAN+rVV10 in VASP. The learned potential PET-MAD ranked its faces and endings, and with D3 chose the arrangement, and but for magnetic metals and some other magnets set the film's thinning and inner displacements and each slab's far face, which DFT holds as they are. r²SCAN+rVV10 in our DFT code (PAW, 480 eV, dipole correction) relaxed up to 6 Å on each side of the interface, and the same atoms of each slab alone, for up to three pairs of endings. The values are those of the pair whose joined cell has the lowest energy in that DFT, once their unlike far faces are allowed for. The joined cells have the same atoms, and what one far face costs more than another is taken from single points of the same method, on slabs as wide as one repeat of the ending, which have those far faces, as the potential relaxed them, under the same top. Band edges are those of the unstrained bulk crystals in HSE06, plus any spin–orbit shift, lined up by the atoms' potentials in each slab's middle, and followed to the interface along any field there. The spin–orbit shifts of Ag₂SiS₃ are from r²SCAN in VASP.", "check_against_measurements": {"summary": "The valence offsets were compared with published measurements on 103 pairs, whatever face was measured, and the conduction offsets on 40, many of them derived from measured gaps. They were 0.91 and 0.93 eV off (root mean square). Half of the valence offsets were within 0.38 eV, but 19 missed by over 1 eV, and the worst by 3.9 eV. Sorted afterwards, those with a face that is said to be made neutral by a partly filled plane, or with a warning of a field, did no better than predicting no change, and those with a gap of over 6 eV were about 1.2 eV off. The work and the dipole are unchecked. About a fifth of the library was added after this comparison: most of its magnets, ordered alloys and semimetals, every crystal of over 24 atoms, and those with Pr, Nd or a noble gas.", "properties": {"valence offset": {"bar": "missed, with a mean error in a change of 0.92 eV, against a bar of 0.35 and 1.76 for predicting no change", "least_change_taken_as_resolved": "0.95 eV"}, "conduction offset": {"bar": "missed, with a mean error in a change of 0.70 eV, against a bar of 0.35 and 1.42 for predicting no change", "least_change_taken_as_resolved": "0.95 eV"}}}, "known_limit": "Our DFT code often warns that a k-mesh, which is shifted off Γ, lacks the crystal's symmetry. For 107 bulk crystals with that warning, the HSE06 gaps were within 0.1 eV of VASP's. Its effect on the slabs is untested.", "warnings": ["Nothing tests how far the two crystals would react in time, or whether this interface could be grown. Other faces, endings or oxygen contents can give very different values."], "caution": "Some of these results are doubtful; see the notes after them.", "substrate": {"formula": "BP", "space_group": "F-43m", "lattice_lengths_A": [4.527, 4.527, 4.527], "face": "(100)", "cells_in_the_ending": 2, "outer_planes_before_relaxing": "B, P₂ at 1.1 Å, B₂ at 2.3 Å", "on_the_relaxed_bare_face": "each element's outermost atom lies at a depth of 0.0 Å for B and 0.2 Å for P", "hse06_gap_eV": 1.95, "r2scan_rvv10_gap_without_spin_orbit_coupling_eV": 1.38, "spin_orbit_coupling_included": false, "bare_ionisation_energy_eV": null, "bare_electron_affinity_eV": null}, "film": {"formula": "Ag2SiS3", "space_group": "P2_1/c", "lattice_lengths_A": [6.587, 6.612, 13.043], "face": "(001)", "cells_in_the_ending": 1, "outer_planes_before_relaxing": "Ag, S₂ at 1.1 Å, Ag at 1.6 Å, Si₂S at 2.8 Å (the cut goes through a plane of Ag₂, and leaves it partly filled, with Ag)", "on_the_relaxed_bare_face": "each element's outermost atom lies at a depth of 0.0 Å for Ag, 0.2 Å for S and 2.1 Å for Si", "note": "The lattice lengths are the unstrained crystal's, and the bare levels the strained film's.", "hse06_gap_eV": 2.51, "r2scan_rvv10_gap_without_spin_orbit_coupling_eV": 1.82, "spin_orbit_coupling_included": true, "bare_ionisation_energy_eV": 6.06, "bare_electron_affinity_eV": 3.55}, "fit": "1 cell of Ag₂SiS₃(001) on 4 of BP(100), with [100] along [01-1], in 41.0 Å² and 128 atoms; the film is strained by −2.8% and −3.2% in the plane and +4.2% along its normal", "values": {"valence_offset_eV": -1.12, "conduction_offset_eV": -0.55, "work_of_separation_J_per_m2": null, "shortest_distance_across_A": 1.87, "interface_dipole_eV": null, "alignment": "staggered (type II), with the lower conduction edge in Ag₂SiS₃ and the higher valence edge in BP"}, "standard_errors": {"valence_offset_eV": 0.01, "conduction_offset_eV": 0.01}, "definitions": {"valence_offset_eV": "The film's valence edge less the substrate's.", "conduction_offset_eV": "The film's conduction edge less the substrate's.", "work_of_separation_J_per_m2": "The energy to part the interface into two relaxed slabs, with the film still strained.", "shortest_distance_across_A": "The shortest distance between an atom of the substrate and one of the film.", "interface_dipole_eV": "How far joining raises the film's levels against the substrate's, from where a common vacuum level puts them.", "standard_errors": "Rough allowances for tied endings, a field in a slab, charge in r²SCAN's bands or a semimetal's gap on the k-mesh. They aren't statistical, and leave out the method's own error."}, "search": ["BP(100) is made neutral by a partly filled outer plane, and ends, before relaxing and in 2 cells of its face, in B, P₂ at 1.1 Å, B₂ at 2.3 Å", "Ag₂SiS₃ ends, before relaxing and in one cell of its face, in Ag, S₂ at 1.1 Å, Ag at 1.6 Å, Si₂S at 2.8 Å (the cut goes through a plane of Ag₂, and leaves it partly filled, with Ag)"], "other_endings": null, "bonding": "shortest distance across 1.87 Å (S–B, the film's atom first); contacts within 1.17 times their covalent radii and 0.7 Å of both atoms' shortest: S–B 4.9 per nm² at 1.87 Å, Ag–B 4.9 per nm² at 2.39–2.41 Å, Ag–P 9.8 per nm² at 2.42–2.46 Å", "structure": {"cell_A": [[0.0, 6.402, 0.0], [-6.402, 0.0, 0.0], [0.0, 0.0, 60.48]], "symbols": "B P P B B P P B B P P B B P P B B P P B B P P B B P P B B P P B B P P B B P P B B P P B B P P B B P P B B P P B B P P B B P P B B P P B B P P B B P P B B P P B Ag S S Ag S Si Si S Ag S S Ag Ag S S Ag S Si Si S Ag S S Ag Ag S S Ag S Si Si S Ag S S Ag Ag S S Ag S Si Si S Ag S S Ag", "substrate_atoms": 80, "positions_from_the_learned_potential_A": [[-0.01, 6.4, 7.61], [-6.4, 4.65, 7.88], [-0.0, 1.74, 7.88], [-1.6, 4.8, 9.08], [-1.6, 1.6, 9.08], [-1.6, 3.2, 10.22], [-4.8, 3.2, 10.22], [-6.4, 6.4, 11.35], [-6.4, 3.2, 11.35], [-6.4, 4.8, 12.48], [-6.4, 1.6, 12.48], [-1.6, 4.8, 13.61], [-1.6, 1.6, 13.61], [-1.6, 3.2, 14.74], [-4.8, 3.2, 14.74], [-3.2, 3.2, 15.87], [0.0, 3.2, 15.87], [-0.0, 4.8, 17.0], [0.0, 1.6, 17.0], [-4.8, 1.6, 18.14], [-1.6, 1.6, 18.14], [-1.6, 3.2, 19.27], [-4.8, 3.2, 19.27], [-0.0, 0.0, 20.4], [0.0, 3.2, 20.4], [0.0, 4.8, 21.53], [0.0, 1.6, 21.53], [-1.6, 4.8, 22.66], [-1.6, 1.6, 22.66], [-1.6, 3.21, 23.79], [-4.81, 3.21, 23.79], [-6.4, 6.39, 24.91], [-6.4, 3.21, 24.93], [-0.0, 4.81, 26.08], [-6.4, 1.58, 26.02], [-4.8, 1.6, 27.15], [-4.8, 4.8, 27.24], [-1.55, 3.15, 28.3], [-4.86, 3.15, 28.32], [-0.01, 3.03, 29.41], [-3.21, 3.2, 7.61], [-3.2, 1.45, 7.88], [-3.2, 4.94, 7.88], [-4.8, 1.6, 9.08], [-4.8, 4.8, 9.08], [-4.8, 6.4, 10.22], [-1.6, 6.4, 10.22], [-3.2, 3.2, 11.35], [-3.2, 0.0, 11.35], [-3.2, 1.6, 12.48], [-3.2, 4.8, 12.48], [-4.8, 1.6, 13.61], [-4.8, 4.8, 13.61], [-4.8, 0.0, 14.74], [-1.6, 0.0, 14.74], [0.0, 0.0, 15.87], [-3.2, 6.4, 15.87], [-3.2, 1.6, 17.0], [-3.2, 4.8, 17.0], [-1.6, 4.8, 18.14], [-4.8, 4.8, 18.14], [-4.8, 0.0, 19.27], [-1.6, 6.4, 19.27], [-3.2, 3.2, 20.4], [-3.2, 0.0, 20.4], [-3.2, 1.6, 21.53], [-3.2, 4.8, 21.53], [-4.8, 1.6, 22.66], [-4.8, 4.8, 22.66], [-4.8, 6.4, 23.79], [-1.6, 6.4, 23.79], [-3.2, 3.21, 24.91], [-3.2, 6.39, 24.93], [-3.21, 1.62, 26.02], [-3.21, 4.79, 26.08], [-1.6, 4.8, 27.22], [-1.6, 1.6, 27.12], [-4.74, 0.05, 28.31], [-1.67, 0.05, 28.28], [-3.2, 0.16, 29.41], [-4.56, 4.03, 52.87], [-3.04, 2.16, 52.59], [-6.23, 5.71, 52.7], [-5.33, 1.45, 51.83], [-2.7, 5.25, 51.02], [-2.53, 3.08, 50.78], [-0.55, 5.12, 50.83], [-0.4, 2.99, 50.45], [-3.98, 0.16, 49.37], [-3.47, 2.56, 48.99], [-6.39, 6.09, 49.05], [-4.96, 4.23, 47.79], [-1.76, 1.1, 47.74], [-3.16, 5.62, 46.56], [-0.26, 2.75, 46.52], [-0.78, 5.13, 46.04], [-3.57, 2.31, 45.09], [-3.7, 0.17, 44.77], [-5.71, 2.19, 44.75], [-5.84, 0.05, 44.43], [-2.23, 3.63, 43.48], [-2.75, 6.02, 43.0], [-6.25, 3.15, 42.97], [-1.25, 1.26, 41.78], [-4.45, 4.53, 41.73], [-3.05, 2.65, 40.55], [-5.95, 6.18, 40.52], [-5.43, 2.17, 40.04], [-2.64, 5.75, 39.09], [-2.51, 3.61, 38.77], [-0.5, 5.62, 38.75], [-0.37, 3.48, 38.43], [-3.98, 0.66, 37.47], [-3.46, 3.05, 36.99], [-6.36, 0.18, 36.96], [-4.96, 4.7, 35.78], [-1.76, 1.57, 35.73], [-3.28, 6.11, 34.46], [-0.14, 3.18, 34.48], [-0.88, 5.56, 34.26], [-3.56, 2.59, 32.52], [-3.88, 0.44, 32.63], [-5.74, 2.67, 32.65], [-6.07, 0.51, 32.43], [-3.18, 2.65, 30.05], [-2.99, 5.74, 31.06], [-0.24, 3.78, 31.09], [-0.03, 0.57, 30.0]], "relaxed_positions_A": [[-0.01, 6.4, 7.61], [-6.4, 4.65, 7.88], [-0.0, 1.74, 7.88], [-1.6, 4.8, 9.08], [-1.6, 1.6, 9.08], [-1.6, 3.2, 10.22], [-4.8, 3.2, 10.22], [-6.4, 6.4, 11.35], [-6.4, 3.2, 11.35], [-6.4, 4.8, 12.48], [-6.4, 1.6, 12.48], [-1.6, 4.8, 13.61], [-1.6, 1.6, 13.61], [-1.6, 3.2, 14.74], [-4.8, 3.2, 14.74], [-3.2, 3.2, 15.87], [0.0, 3.2, 15.87], [0.0, 4.8, 17.0], [0.0, 1.6, 17.0], [-4.8, 1.6, 18.14], [-1.6, 1.6, 18.14], [-1.6, 3.2, 19.27], [-4.8, 3.2, 19.27], [0.0, 0.0, 20.4], [0.0, 3.2, 20.4], [0.0, 4.8, 21.53], [0.0, 1.6, 21.53], [-1.6, 4.8, 22.66], [-1.6, 1.6, 22.66], [-1.6, 3.21, 23.8], [-4.8, 3.21, 23.79], [-6.4, 6.39, 24.92], [-6.4, 3.21, 24.94], [0.0, 4.81, 26.1], [-6.4, 1.58, 26.03], [-4.8, 1.61, 27.16], [-4.8, 4.8, 27.27], [-1.52, 3.14, 28.34], [-4.89, 3.16, 28.34], [0.0, 2.97, 29.49], [-3.21, 3.2, 7.61], [-3.2, 1.45, 7.88], [-3.2, 4.94, 7.88], [-4.8, 1.6, 9.08], [-4.8, 4.8, 9.08], [-4.8, 6.4, 10.22], [-1.6, 6.4, 10.22], [-3.2, 3.2, 11.35], [-3.2, 0.0, 11.35], [-3.2, 1.6, 12.48], [-3.2, 4.8, 12.48], [-4.8, 1.6, 13.61], [-4.8, 4.8, 13.61], [-4.8, 0.0, 14.74], [-1.6, 0.0, 14.74], [0.0, 0.0, 15.87], [-3.2, 6.4, 15.87], [-3.2, 1.6, 17.0], [-3.2, 4.8, 17.0], [-1.6, 4.8, 18.14], [-4.8, 4.8, 18.14], [-4.8, 0.0, 19.27], [-1.6, 6.4, 19.27], [-3.2, 3.2, 20.4], [-3.2, 0.0, 20.4], [-3.2, 1.6, 21.53], [-3.2, 4.8, 21.53], [-4.8, 1.6, 22.66], [-4.8, 4.8, 22.66], [-4.8, 6.39, 23.8], [-1.6, 6.39, 23.8], [-3.2, 3.22, 24.92], [-3.2, 6.4, 24.94], [-3.2, 1.62, 26.03], [-3.2, 4.8, 26.1], [-1.6, 4.79, 27.27], [-1.6, 1.6, 27.15], [-4.7, 0.05, 28.33], [-1.69, 0.05, 28.32], [-3.19, 0.22, 29.49], [-4.58, 4.04, 52.86], [-3.07, 2.17, 52.58], [-6.25, 5.72, 52.69], [-5.35, 1.45, 51.81], [-2.73, 5.25, 51.01], [-2.56, 3.09, 50.77], [-0.58, 5.13, 50.82], [-0.42, 3.0, 50.44], [-4.01, 0.16, 49.36], [-3.5, 2.56, 48.97], [-6.41, 6.1, 49.04], [-4.99, 4.23, 47.77], [-1.78, 1.1, 47.72], [-3.19, 5.62, 46.54], [-0.29, 2.75, 46.51], [-0.8, 5.14, 46.03], [-3.6, 2.31, 45.08], [-3.73, 0.17, 44.76], [-5.74, 2.19, 44.73], [-5.87, 0.05, 44.42], [-2.26, 3.63, 43.46], [-2.77, 6.02, 42.98], [-6.28, 3.15, 42.95], [-1.28, 1.27, 41.77], [-4.48, 4.54, 41.72], [-3.08, 2.65, 40.54], [-5.98, 6.19, 40.51], [-5.46, 2.17, 40.03], [-2.67, 5.75, 39.07], [-2.54, 3.61, 38.75], [-0.53, 5.63, 38.73], [-0.4, 3.49, 38.41], [-4.01, 0.67, 37.46], [-3.49, 3.05, 36.98], [-6.39, 0.18, 36.95], [-4.99, 4.71, 35.76], [-1.78, 1.57, 35.72], [-3.3, 6.13, 34.52], [-0.14, 3.18, 34.53], [-0.96, 5.48, 34.09], [-3.55, 2.57, 32.56], [-3.89, 0.43, 32.64], [-5.74, 2.68, 32.67], [-6.08, 0.53, 32.45], [-3.2, 2.57, 30.03], [-3.04, 5.67, 31.09], [-0.16, 3.86, 31.12], [-0.01, 0.63, 29.96]], "largest_force_eV_per_A": 0.048}, "notes_on_the_results": {"warnings": ["Alone, the slab of BP has states deep in its gap, as a face that isn't fully reconstructed does. Its bare levels, the dipole and the work may therefore be far from a real surface's, and so may the line-up where the crystals hardly bond.", "Ag₂SiS₃'s bare levels, and so the dipole, are those of its partly filled plane, and may be far from a real surface's. So may the line-up, where the crystals hardly bond.", "The joined cell has next to no gap in r²SCAN, so the offsets depend on how the states there are filled.", "The joined cell has rearranged, moving an atom of Ag in Ag₂SiS₃ by 2.3 Å, and another search could end elsewhere.", "The crystals have begun to react or mix, and the values include that. These atoms have lost at least half of their shortest bonds to their own crystal, and are bonded to the other: 2 Ag of Ag₂SiS₃ (from S to B).", "The comparison with measurements ranked the pairs of endings by their works of separation less the learned potential's costs of cutting their faces, and wasn't repeated with this ranking.", "Another pair of endings ties with the first in this ranking, so its values could have come first."], "why_null": "Values of other_endings, bare_ionisation_energy_eV, bare_electron_affinity_eV, work_of_separation_J_per_m2 and interface_dipole_eV that aren't known to be sound are left out."}, "run_times": ["structure search with the learned potential PET-MAD and D3 (128 atoms): 351 s on 16 vCPUs (Intel Xeon).", "r²SCAN+rVV10 potentials and edges of a bulk crystal in our DFT code, 2 runs (2 to 24 atoms): 6 to 13 s each on 16 vCPUs (AMD EPYC, Intel Xeon).", "HSE06 band edges of a bulk crystal in our DFT code (2 atoms): 7 s on 16 vCPUs (Intel Xeon).", "HSE06 band edges of a bulk crystal in our DFT code (24 atoms): 30 s on 60 vCPUs (AMD EPYC).", "r²SCAN+rVV10 relaxation of a slab in our DFT code, 7 runs (48 to 128 atoms): 49 to 680 s each on 16 vCPUs (AMD EPYC).", "r²SCAN+rVV10 single point of a slab in our DFT code, 7 runs (48 to 128 atoms): 24 to 381 s each on 16 vCPUs (AMD EPYC, Intel Xeon).", "r²SCAN+rVV10 single points of two or three slabs that differ in their far faces, for the ranking, in our DFT code, 2 runs (40 to 48 atoms): 49 to 105 s each on 16 vCPUs (Intel Xeon).", "HSE06 band edges of BP, at listed points and over the zone, in our DFT code (2 atoms): 7 s on 16 vCPUs (AMD EPYC).", "HSE06 band edges of Ag₂SiS₃, at listed points and over the zone, in our DFT code (24 atoms): 25 s on 16 vCPUs (AMD EPYC)."]}